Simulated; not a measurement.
{"formula": "Hf5Ru6Ga", "space_group": "Immm", "property": "plasma frequency and Fermi velocity", "method": {"name": "r²SCAN", "program": "The DFT code and BoltzTraP2 26.3.1", "known_error": "In our tests on 28 metals, its plasma frequencies missed the measured ones by 13% in the median and were mostly too high, most of all in the magnets Fe and FeSn, at 1.7 and 2.6 times the measured."}, "notes": ["BoltzTraP2 interpolated the bands from 454 irreducible k-points. The sums over the Fermi surface are at 300 K, without spin–orbit coupling. The plasma frequency is Drude's, unscreened. All electrons are taken to have one mean free path λ, which isn't calculated. Correlations that make electrons heavier are left out."], "structure": {"cell": {"a": 4.51, "b": 6.405, "c": 13.537}, "sites": [["Hf", "2a", 0, 0, 0], ["Hf", "4i", 0, 0, 0.341], ["Hf", "4j", 0.5, 0, 0.1686], ["Ru", "4h", 0, 0.2528, 0.5], ["Ru", "8l", 0, 0.2496, 0.1668], ["Ga", "2d", 0.5, 0, 0.5]], "relaxed_in": "r²SCAN", "starting_structure": "a guess, made by putting other elements into another crystal's structure, and relaxing or resizing it with learned potentials"}, "values": {"plasma_frequency_eV": 3.75, "rms_fermi_velocity_1e5_m_per_s": 6.64, "resistivity_times_mean_free_path_1e-16_ohm_m2": 23.9, "lowest_plasma_frequency_eV": 3.55, "highest_plasma_frequency_eV": 4.05, "resistivity_times_mean_free_path_along_best_axis_1e-16_ohm_m2": 20.9, "resistivity_times_mean_free_path_along_worst_axis_1e-16_ohm_m2": 26.3}, "ground_state": {"method": "r²SCAN", "program": "dft", "energy_above_hull_meV_per_atom": 0, "magnetic_order": "none"}, "notes_on_the_results": {"notes": ["The plasma frequency is 4.05 eV along b, 3.62 along a and 3.55 along c, with a root mean square of 3.75. On their own k-mesh, these sums have 0.20 states per eV and atom at the Fermi level.", "The resistivity times λ is 20.9 × 10⁻¹⁶ Ω m² along b, 25.4 along a and 26.3 along c, with a harmonic mean of 23.9."]}, "run_times": {"this_property": ["r²SCAN single point with band energies, 5 runs (12 atoms, 240 k-points): from 13 s (bands at 77 k-points) to 28 s (bands at 320 k-points) on 16 vCPUs (AMD EPYC), summing to 1.9 min.", "BoltzTraP2, band interpolation and Boltzmann transport, 3 runs (12 atoms, 4 bands): from 6 s (77 irreducible k-points) to 8 s (454 irreducible k-points) on 4 vCPUs (AMD EPYC), summing to 21 s.", "Together these used 32 vCPU-minutes."]}}